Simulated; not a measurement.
{"formula": "Mn3Rh5B2", "space_group": "P4/mbm", "property": "orbital make-up of the electronic states", "method": {"name": "r²SCAN, with Löwdin's projections of the states", "program": "our DFT code", "known_error": "In our tests on 61 crystals, our DFT code and VASP agreed within 0.05 eV on a centre and 1 point on a share nine times in ten, but another choice of orbitals often changes a share by 10 to 60% of itself, and typically moves a centre by 0.1 eV, or by 0.3 for an early metal's d and 0.7 for a metal's p."}, "notes": ["Our DFT code projects the states on free atoms' orbitals, made orthogonal by Löwdin's method, and our own script averages over energy, so counts and shares are approximate.", "A shell's centre is the mean energy of the middle 80% of its filled states, over all its element's atoms, and its marks are the means around their 10% and 90% points. Its count includes its share of the bonds, so a formally empty shell has one too.", "Energies are from the Fermi level, and states are counted down to −12 eV, or −17 for B 2p. A shell may have gaps between its marks, so its centre is a mean and needn't be a level. Weight in a distant band can pull a mark far out, and the centre too.", "Densities of states are of both spins, and are converged to about 5%, except beside narrow peaks and in dips. Those at the Fermi level are averaged over about 0.1 eV, so beside a steep edge they take in its tail.", "The rest of the states lies in shells that aren't named, such as most elements' outer s, or in no orbital, as between the atoms. Most metals' empty p shells aren't projected on, so their neighbours' counts and shares take in part of that weight.", "The remaining notes are on the crystal's structure and ground state.", "r²SCAN can give a metal moments that are too large, or that the real one lacks, and can choose the wrong order."], "structure": {"cell": {"a": 9.341, "c": 2.896}, "sites": [["Mn", "2a", 0, 0, 0], ["Mn", "4g", 0.1779, 0.6779, 0], ["Rh", "2c", 0, 0.5, 0.5], ["Rh", "8j", 0.0701, 0.2182, 0.5], ["B", "4g", 0.3738, 0.8738, 0]], "relaxed_in": "r²SCAN", "starting_structure": "a guess, made by putting other elements into another crystal's structure, and relaxing or resizing it with learned potentials"}, "values": {"filled_shells": {"Mn 3d": {"electrons_per_atom": 5.4, "centre_eV": -2.87, "lower_mark_eV": -4.5, "upper_mark_eV": -0.9}, "Rh 4d": {"electrons_per_atom": 8.3, "centre_eV": -2.88, "lower_mark_eV": -5.5, "upper_mark_eV": -0.8}, "B 2p": {"electrons_per_atom": 2.4, "centre_eV": -4.75, "lower_mark_eV": -6.5, "upper_mark_eV": -1.5}}, "states_at_the_fermi_level_per_eV_per_atom": 0.4, "mean_states_per_eV_per_atom_in_ranges_from_the_fermi_level": {"−1.5 to 0 eV": 0.98, "−0.3 to 0 eV": 0.48, "0 to 0.3 eV": 0.3, "0 to 1.5 eV": 0.32}, "shares_at_the_fermi_level_percent": {"Rh 4d": 60, "Mn 3d": 19, "B 2p": 7, "the rest": 14}, "states_at_the_fermi_level_per_eV_per_atom_of_its_element": {"Mn 3d": 0.26, "Rh 4d": 0.48, "B 2p": 0.14}}, "ground_state": {"method": "r²SCAN", "program": "our DFT code", "energy_above_hull_meV_per_atom": 0, "magnetic_order": "antiferromagnetic"}, "notes_on_the_results": {"notes": ["Within 1.5 eV of the Fermi level the density of states, per eV and atom and averaged over about 0.1 eV, is highest (1.41) at −0.75 eV. Within 1.5 eV of the Fermi level it is lowest (0.24) at +0.85 eV."]}, "run_times": {"this_property": ["Our DFT code, r²SCAN single point with density of states (40 atoms, 96 k-points, 588-point k-mesh for the density of states, spin-polarised): 3.2 min on 16 vCPUs (AMD EPYC)."]}}